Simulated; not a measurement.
{"material": "Pm-3m NiAl(111) on R3m InSe(0001)", "family": "metals on semiconductors and insulators", "design": {"substrate": "InSe R3m", "film": "NiAl", "fit": 1}, "method": "One abrupt interface between two stoichiometric slabs in vacuum, at 0 K, with the film strained to the substrate. Indices are on the axes of each space group's standard setting. Each crystal was relaxed beforehand in r²SCAN+rVV10 in VASP. The learned potential PET-MAD ranked its faces and endings, and with D3 chose the arrangement, and but for magnetic metals and some other magnets set the film's thinning and inner displacements and each slab's far face, which DFT holds as they are. r²SCAN+rVV10 in our DFT code (PAW, 480 eV, dipole correction) relaxed up to 6 Å on each side of the interface, and the same atoms of each slab alone, for up to three pairs of endings. The values are those of the pair with the highest work of separation less the cost of its two cuts, which is the potential's less what the bare slabs gain in DFT. Band edges are those of the unstrained bulk crystals in HSE06, plus any spin–orbit shift from r²SCAN in VASP, lined up by the atoms' potentials in each slab's middle, and followed to the interface along any field there.", "check_against_measurements": {"summary": "The barriers were compared with published measurements on 249 pairs, whatever face was measured and with a pair's two barriers related by its measured gap, and were 0.45 eV off for electrons and 0.53 for holes (root mean square), with the largest misses on wide gaps. Their differences between two substrates under one metal beat predicting none, though for electrons only narrowly without the gaps of over 5 eV, but those between two metals on one substrate didn't: they were 0.44 eV off against 0.38, though 70% of those measured at 0.2 eV or more had the right sign. The works were compared with those of 62 pairs, mostly from liquid drops on ceramics or glass and then raised by 28% (the median by which the solid metals' calculated surface energies exceed their liquids' measured surface tensions), and were 0.76 J/m² too high on average, most of all on nitrides, SiC and diamond, and their differences were worse than predicting none (1.04 against 0.54 J/m²). The dipole is unchecked. Where two metals' barriers were calculated to differ by 0.65 eV or more, the measured difference was typically a third of that, so a ranking of metals is the calculation's, and may not hold in real contacts. The 25 electron barriers that were calculated at 0.6 eV or less, with 1.5 eV or more for holes, were 0.5 eV too low on average. About a fifth of the library was added after this comparison: most of its magnets, ordered alloys and semimetals, every crystal of over 24 atoms, and those with Pr, Nd or a noble gas. Eleven electron barriers with those metals, seven of them Cr's, were then 0.77 eV off, or 0.43 without Cr on BN, which was 2.2 eV too low. Three more were stopped unfinished.", "properties": {"electron barrier": {"bar": "missed, with an error in a change of substrate of 0.63 eV, against a bar of 0.40 and 1.31 for predicting no change", "least_change_taken_as_resolved": "0.65 eV"}, "hole barrier": {"bar": "missed, with an error in a change of substrate of 0.80 eV, against a bar of 0.40 and 1.71 for predicting no change", "least_change_taken_as_resolved": "0.8 eV"}}, "failed": {"a barrier's change between two metals on one substrate": "an error of 0.44 eV, against a bar of 0.40 and 0.38 for predicting no change", "work of separation": "an error in a change of 1.04 J/m², against a bar of 0.45 and 0.54 for predicting no change"}}, "known_limit": "Against measurements of liquid metals on crystals with a gap, this method's works of separation did worse than predicting no change. They are those of ideal, clean faces, and can be many times the measured ones, above all on diamond, SiC and nitrides. Our DFT code often warns that a k-mesh, which is shifted off Γ, lacks the crystal's symmetry. For 107 bulk crystals with that warning, the HSE06 gaps were within 0.1 eV of VASP's. Its effect on the slabs is untested.", "warnings": ["Nothing tests how far the two crystals would react in time, or whether this interface could be grown. Other faces, endings or oxygen contents can give very different values."], "caution": "Some of these results are doubtful; see the notes after them.", "substrate": {"formula": "InSe", "space_group": "R3m", "lattice_lengths_A": [4.022, 4.022, 25.297], "face": "(0001)", "cells_in_the_ending": 1, "outer_planes_before_relaxing": "Se, In at 1.3 Å", "on_the_relaxed_bare_face": "each element's outermost atom lies at a depth of 0.0 Å for Se and 1.3 Å for In", "hse06_gap_eV": 1.12, "r2scan_rvv10_gap_without_spin_orbit_coupling_eV": 0.8, "spin_orbit_coupling_included": true, "bare_ionisation_energy_eV": 5.68, "bare_electron_affinity_eV": 4.56}, "film": {"formula": "NiAl", "space_group": "Pm-3m", "lattice_lengths_A": [2.857, 2.857, 2.857], "face": "(111)", "cells_in_the_ending": 1, "outer_planes_before_relaxing": "Ni, Al at 0.8 Å, Ni at 1.6 Å, Al at 2.5 Å", "on_the_relaxed_bare_face": "each element's outermost atom lies at a depth of 0.0 Å for Ni and 0.5 Å for Al", "note": "The lattice lengths are the unstrained crystal's, and the bare levels the strained film's.", "bare_work_function_eV": 4.43}, "fit": "1 cell of NiAl(111) on 1 of InSe(0001), with [1-10] along [1-210], in 14.0 Å² and 26 atoms; the film is strained by −0.5% and −0.5% in the plane and +0.4% along its normal", "values": {"electron_barrier_eV": -0.17, "hole_barrier_eV": 1.29, "work_of_separation_J_per_m2": 1.25, "shortest_distance_across_A": 2.28, "interface_dipole_eV": 0.04}, "standard_errors": {"electron_barrier_eV": 0.2, "hole_barrier_eV": 0.2, "interface_dipole_eV": 0.2}, "definitions": {"electron_barrier_eV": "The substrate's conduction edge less the Fermi level.", "hole_barrier_eV": "The Fermi level less the substrate's valence edge.", "work_of_separation_J_per_m2": "The energy to part the interface into two relaxed slabs, with the film still strained.", "shortest_distance_across_A": "The shortest distance between an atom of the substrate and one of the film.", "interface_dipole_eV": "How far joining raises the film's levels against the substrate's, from where a common vacuum level puts them.", "standard_errors": "Rough allowances for tied endings, a field in a slab, charge in r²SCAN's bands or a semimetal's gap on the k-mesh. They aren't statistical, and leave out the method's own error."}, "search": ["the learned potential PET-MAD, with D3's dispersion, relaxed 32 placings of 2 pairs of endings, and has a work of separation of 1.38 J/m² for this one", "InSe ends, before relaxing and in one cell of its face, in Se, In at 1.3 Å", "NiAl ends, before relaxing and in one cell of its face, in Ni, Al at 0.8 Å, Ni at 1.6 Å, Al at 2.5 Å"], "other_endings": ["in the same DFT with NiAl ending in Al, Ni at 0.8 Å, Al at 1.6 Å, Ni at 2.5 Å, which ranks 0.45 J/m² behind: electron barrier 0.53 eV, hole barrier 0.60 eV, dipole −0.82 eV and work of separation 0.80 J/m², with a bare work function of 4.27 eV for NiAl and Ni–Se nearest across (its joined cell's furthest atom, of In, moved 2.35 Å; less sure, for a rearranged joined cell)"], "bonding": "shortest distance across 2.28 Å (Ni–Se, the film's atom first); contacts within 1.17 times their covalent radii and 0.7 Å of both atoms' shortest: Ni–Se 7.1 per nm² at 2.28 Å", "structure": {"cell_A": [[4.022, 0.0, 0.0], [-2.011, 3.483, 0.0], [0.0, 0.0, 50.4]], "symbols": "Se In In Se Se In In Se Se In In Se Al Ni Al Ni Al Ni Al Ni Al Ni Al Ni Al Ni", "substrate_atoms": 12, "positions_from_the_learned_potential_A": [[0.0, 0.01, 7.69], [0.0, 2.33, 8.97], [-0.0, 2.32, 11.76], [4.02, 0.0, 13.03], [-0.0, 2.32, 16.14], [2.01, 1.16, 17.41], [2.01, 1.16, 20.19], [0.0, 2.32, 21.46], [2.01, 1.16, 24.57], [4.02, 0.0, 25.82], [-1.98, 3.46, 28.62], [2.04, 1.14, 29.95], [0.03, 2.3, 42.71], [2.04, 1.14, 41.89], [-1.98, 3.46, 41.19], [0.03, 2.3, 40.26], [2.04, 1.14, 39.46], [-1.98, 3.46, 38.65], [0.03, 2.3, 37.81], [2.04, 1.14, 37.0], [-1.98, 3.46, 36.16], [0.03, 2.3, 35.37], [2.04, 1.14, 34.55], [-1.99, 3.46, 33.66], [0.02, 2.3, 32.81], [2.04, 1.14, 32.24]], "relaxed_positions_A": [[0.0, 0.01, 7.69], [0.0, 2.33, 8.97], [0.0, 2.32, 11.76], [4.02, 0.0, 13.03], [0.0, 2.32, 16.14], [2.01, 1.16, 17.41], [2.01, 1.16, 20.19], [0.0, 2.32, 21.46], [2.01, 1.16, 24.57], [4.02, -0.0, 25.83], [-1.99, 3.46, 28.63], [2.04, 1.14, 29.94], [0.02, 2.3, 42.73], [2.03, 1.14, 41.91], [-1.99, 3.46, 41.21], [0.02, 2.3, 40.28], [2.03, 1.14, 39.48], [-1.99, 3.46, 38.67], [0.02, 2.3, 37.83], [2.03, 1.14, 37.0], [-1.99, 3.46, 36.18], [0.02, 2.3, 35.36], [2.03, 1.14, 34.55], [-1.98, 3.46, 33.69], [0.03, 2.3, 32.83], [2.04, 1.14, 32.22]], "largest_force_eV_per_A": 0.02}, "notes_on_the_results": {"warnings": ["The Fermi level has reached r²SCAN's own conduction band, whose carriers hold it back, so the barriers are less sure. The edges are read just behind the relaxed atoms.", "A negative barrier's size isn't reliable, since the edges were corrected after the charge had settled, and the k-mesh misses the band's extremum. It means that there is little or no barrier, and that the other is about the gap."]}, "run_times": ["structure search with the learned potential PET-MAD and D3 (26 atoms): 90 s on 16 vCPUs (AMD EPYC).", "r²SCAN+rVV10 potentials and edges of a bulk crystal in our DFT code (4 atoms): 8 s on 16 vCPUs (Intel Xeon).", "HSE06 band edges of a bulk crystal in our DFT code (4 atoms): 13 s on 16 vCPUs (AMD EPYC).", "r²SCAN+rVV10 relaxation of a slab in our DFT code, 5 runs (12 to 26 atoms): 20 to 165 s each on 16 vCPUs (Intel Xeon).", "r²SCAN+rVV10 single point of a slab in our DFT code, 5 runs (12 to 26 atoms): 22 to 173 s each on 16 vCPUs (Intel Xeon)."]}